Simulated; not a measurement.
{"material": "I4₁/amd MoB(001) on Fd-3m C(100)", "family": "metals on semiconductors and insulators", "design": {"substrate": "C", "film": "MoB", "fit": 1}, "method": "One abrupt interface between two stoichiometric slabs in vacuum, at 0 K, with the film strained to the substrate. Indices are on the axes of each space group's standard setting. Each crystal was relaxed beforehand in r²SCAN+rVV10 in VASP. The learned potential PET-MAD ranked its faces and endings, and with D3 chose the arrangement, and but for magnetic metals and some other magnets set the film's thinning and inner displacements and each slab's far face, which DFT holds as they are. r²SCAN+rVV10 in our DFT code (PAW, 480 eV, dipole correction) relaxed up to 6 Å on each side of the interface, and the same atoms of each slab alone, for up to three pairs of endings. The values are those of the pair with the highest work of separation less the cost of its two cuts, which is the potential's less what the bare slabs gain in DFT. Band edges are those of the unstrained bulk crystals in HSE06, plus any spin–orbit shift from r²SCAN in VASP, lined up by the atoms' potentials in each slab's middle, and followed to the interface along any field there.", "check_against_measurements": {"summary": "The barriers were compared with published measurements on 249 pairs, whatever face was measured and with a pair's two barriers related by its measured gap, and were 0.45 eV off for electrons and 0.53 for holes (root mean square), with the largest misses on wide gaps. Their differences between two substrates under one metal beat predicting none, though for electrons only narrowly without the gaps of over 5 eV, but those between two metals on one substrate didn't: they were 0.44 eV off against 0.38, though 70% of those measured at 0.2 eV or more had the right sign. The works were compared with those of 62 pairs, mostly from liquid drops on ceramics or glass and then raised by 28% (the median by which the solid metals' calculated surface energies exceed their liquids' measured surface tensions), and were 0.76 J/m² too high on average, most of all on nitrides, SiC and diamond, and their differences were worse than predicting none (1.04 against 0.54 J/m²). The dipole is unchecked. Where two metals' barriers were calculated to differ by 0.65 eV or more, the measured difference was typically a third of that, so a ranking of metals is the calculation's, and may not hold in real contacts. The 25 electron barriers that were calculated at 0.6 eV or less, with 1.5 eV or more for holes, were 0.5 eV too low on average. About a fifth of the library was added after this comparison: most of its magnets, ordered alloys and semimetals, every crystal of over 24 atoms, and those with Pr, Nd or a noble gas. Eleven electron barriers with those metals, seven of them Cr's, were then 0.77 eV off, or 0.43 without Cr on BN, which was 2.2 eV too low. Three more were stopped unfinished.", "properties": {"electron barrier": {"bar": "missed, with an error in a change of substrate of 0.63 eV, against a bar of 0.40 and 1.31 for predicting no change", "least_change_taken_as_resolved": "0.65 eV"}, "hole barrier": {"bar": "missed, with an error in a change of substrate of 0.80 eV, against a bar of 0.40 and 1.71 for predicting no change", "least_change_taken_as_resolved": "0.8 eV"}}, "failed": {"a barrier's change between two metals on one substrate": "an error of 0.44 eV, against a bar of 0.40 and 0.38 for predicting no change", "work of separation": "an error in a change of 1.04 J/m², against a bar of 0.45 and 0.54 for predicting no change"}}, "known_limit": "Against measurements of liquid metals on crystals with a gap, this method's works of separation did worse than predicting no change. They are those of ideal, clean faces, and can be many times the measured ones, above all on diamond, SiC and nitrides. Our DFT code often warns that a k-mesh, which is shifted off Γ, lacks the crystal's symmetry. For 107 bulk crystals with that warning, the HSE06 gaps were within 0.1 eV of VASP's. Its effect on the slabs is untested.", "warnings": ["Nothing tests how far the two crystals would react in time, or whether this interface could be grown. Other faces, endings or oxygen contents can give very different values."], "caution": "Some of these results are doubtful; see the notes after them.", "substrate": {"formula": "C", "space_group": "Fd-3m", "lattice_lengths_A": [3.559, 3.559, 3.559], "face": "(100)", "cells_in_the_ending": 1, "outer_planes_before_relaxing": "C, C at 0.9 Å, C at 1.8 Å, C at 2.7 Å", "hse06_gap_eV": 5.3, "r2scan_rvv10_gap_without_spin_orbit_coupling_eV": 4.34, "spin_orbit_coupling_included": false, "bare_ionisation_energy_eV": 6.67, "bare_electron_affinity_eV": 1.37}, "film": {"formula": "MoB", "space_group": "I4_1/amd", "lattice_lengths_A": [3.115, 3.115, 16.951], "face": "(001)", "cells_in_the_ending": 1, "outer_planes_before_relaxing": "B, Mo at 0.7 Å, Mo at 2.5 Å", "on_the_relaxed_bare_face": "each element's outermost atom lies at a depth of 0.0 Å for B and 0.4 Å for Mo", "note": "The lattice lengths are the unstrained crystal's, and the bare levels the strained film's.", "bare_work_function_eV": 4.69}, "fit": "5 cells of MoB(001) on 8 of C(100), with [120] along [001], in 50.7 Å² and 204 atoms; the film is strained by +2.2% and +2.2% in the plane and −1.4% along its normal", "values": {"electron_barrier_eV": 3.92, "hole_barrier_eV": 1.39, "work_of_separation_J_per_m2": 3.47, "shortest_distance_across_A": 1.52, "interface_dipole_eV": -0.6}, "standard_errors": {}, "definitions": {"electron_barrier_eV": "The substrate's conduction edge less the Fermi level.", "hole_barrier_eV": "The Fermi level less the substrate's valence edge.", "work_of_separation_J_per_m2": "The energy to part the interface into two relaxed slabs, with the film still strained.", "shortest_distance_across_A": "The shortest distance between an atom of the substrate and one of the film.", "interface_dipole_eV": "How far joining raises the film's levels against the substrate's, from where a common vacuum level puts them."}, "search": ["the learned potential PET-MAD, with D3's dispersion, relaxed 32 placings, and has a work of separation of 3.21 J/m² for this one", "C ends, before relaxing and in one cell of its face, in C, C at 0.9 Å, C at 1.8 Å, C at 2.7 Å", "MoB ends, before relaxing and in one cell of its face, in B, Mo at 0.7 Å, Mo at 2.5 Å", "the far face of C, away from the interface, is capped with hydrogen, which the count of atoms includes"], "other_endings": [], "bonding": "shortest distance across 1.52 Å (B–C, the film's atom first); contacts within 1.17 times their covalent radii and 0.7 Å of both atoms' shortest: B–C 13.8 per nm² at 1.52–1.83 Å, Mo–C 11.8 per nm² at 2.10–2.40 Å", "structure": {"cell_A": [[5.033, 5.033, 0.0], [-5.033, 5.033, 0.0], [0.0, 0.0, 40.32]], "symbols": "C C C C C C C C C C C C C C C C H H C C C C C C C C C C C C C C C C H H C C C C C C C C C C C C C C C C H H C C C C C C C C C C C C C C C C H H C C C C C C C C C C C C C C C C H H C C C C C C C C C C C C C C C C H H C C C C C C C C C C C C C C C C H H C C C C C C C C C C C C C C C C H H B Mo Mo B B Mo Mo B B Mo Mo B B Mo Mo B B Mo Mo B B Mo Mo B B Mo Mo B B Mo Mo B B Mo Mo B B Mo Mo B B Mo Mo B B Mo Mo B B Mo Mo B B Mo Mo B B Mo Mo B", "substrate_atoms": 144, "positions_from_the_learned_potential_A": [[-2.37, 3.78, 7.85], [2.51, 7.55, 8.69], [-1.26, 2.52, 9.58], [-1.26, 3.77, 10.47], [-2.52, 3.77, 11.36], [-2.52, 2.52, 12.24], [-1.26, 2.52, 13.13], [-1.26, 3.77, 14.02], [-2.52, 3.77, 14.91], [-2.52, 2.52, 15.8], [-1.26, 2.52, 16.69], [-1.26, 3.77, 17.57], [-2.51, 3.77, 18.48], [2.51, 7.53, 19.38], [-1.26, 2.5, 20.29], [-1.24, 3.77, 21.24], [-2.76, 3.78, 6.83], [-1.36, 3.77, 7.6], [-2.37, 6.29, 7.85], [-2.52, 5.03, 8.69], [-1.26, 5.03, 9.58], [-1.26, 6.29, 10.47], [-2.52, 6.29, 11.36], [-2.52, 5.03, 12.24], [-1.26, 5.03, 13.13], [-1.26, 6.29, 14.02], [-2.52, 6.29, 14.91], [-2.52, 5.03, 15.8], [-1.26, 5.03, 16.69], [-1.26, 6.29, 17.57], [-2.51, 6.29, 18.48], [-2.5, 5.05, 19.37], [-1.22, 5.01, 20.24], [-0.84, 6.28, 20.98], [-2.76, 6.29, 6.83], [-1.36, 6.29, 7.6], [0.15, 1.26, 7.85], [5.03, 5.03, 8.69], [-3.78, 5.03, 9.58], [-3.77, 6.29, 10.47], [-0.0, 1.26, 11.36], [0.0, 0.0, 12.24], [-3.77, 5.03, 13.13], [1.26, 1.26, 14.02], [0.0, 1.26, 14.91], [0.0, 0.0, 15.8], [-3.77, 5.03, 16.69], [1.25, 1.26, 17.59], [-0.01, 1.26, 18.47], [5.01, 5.03, 19.34], [-3.8, 5.06, 20.23], [1.2, 1.26, 21.09], [-0.25, 1.26, 6.83], [1.15, 1.26, 7.6], [0.15, 3.78, 7.85], [-0.01, 2.52, 8.69], [1.26, 2.52, 9.58], [1.26, 3.77, 10.47], [-0.0, 3.77, 11.36], [0.0, 2.52, 12.24], [1.26, 2.52, 13.13], [1.26, 3.77, 14.02], [0.0, 3.77, 14.91], [0.0, 2.52, 15.8], [1.26, 2.52, 16.69], [1.27, 3.76, 17.58], [-0.0, 3.76, 18.43], [-0.01, 2.53, 19.35], [1.26, 2.54, 20.28], [1.23, 3.82, 21.11], [-0.25, 3.78, 6.83], [1.15, 3.77, 7.6], [0.15, 6.29, 7.85], [-0.01, 5.03, 8.69], [1.26, 5.03, 9.58], [1.26, 6.29, 10.47], [-0.0, 6.29, 11.36], [0.0, 5.03, 12.24], [1.26, 5.03, 13.13], [1.26, 6.29, 14.02], [0.0, 6.29, 14.91], [0.0, 5.03, 15.8], [1.26, 5.03, 16.69], [1.26, 6.29, 17.58], [0.0, 6.29, 18.45], [-0.01, 4.98, 19.3], [1.19, 5.03, 20.24], [0.81, 6.31, 21.06], [-0.25, 6.29, 6.83], [1.15, 6.29, 7.6], [0.15, 8.81, 7.85], [-0.01, 7.55, 8.69], [1.26, 7.55, 9.58], [-3.77, 3.77, 10.47], [-0.0, 8.81, 11.36], [0.0, 7.55, 12.24], [1.26, 7.55, 13.13], [-3.77, 3.77, 14.02], [0.0, 8.81, 14.91], [0.0, 7.55, 15.8], [1.26, 7.55, 16.69], [-3.77, 3.78, 17.58], [-0.01, 8.83, 18.44], [-0.0, 7.6, 19.29], [1.2, 7.59, 20.23], [-3.79, 3.83, 21.07], [-0.25, 8.81, 6.83], [1.15, 8.8, 7.6], [2.66, 3.78, 7.85], [2.51, 2.52, 8.69], [-1.26, 7.55, 9.58], [-1.26, 8.81, 10.47], [2.52, 3.77, 11.36], [2.52, 2.52, 12.24], [-1.26, 7.55, 13.13], [3.77, 3.77, 14.02], [2.52, 3.77, 14.91], [2.52, 2.52, 15.8], [-1.26, 7.55, 16.69], [3.77, 3.79, 17.57], [2.52, 3.78, 18.48], [-2.51, 7.54, 19.37], [-1.2, 7.54, 20.23], [-1.19, 8.73, 21.19], [2.27, 3.78, 6.83], [3.67, 3.77, 7.6], [2.66, 6.29, 7.85], [2.51, 5.03, 8.69], [3.77, 5.03, 9.58], [-1.26, 1.26, 10.47], [2.52, 6.29, 11.36], [2.52, 5.03, 12.24], [3.77, 5.03, 13.13], [-1.26, 1.26, 14.02], [2.52, 6.29, 14.91], [2.52, 5.03, 15.8], [3.77, 5.03, 16.69], [3.77, 6.29, 17.58], [2.52, 6.29, 18.48], [2.49, 5.04, 19.39], [3.74, 5.01, 20.32], [-1.18, 1.24, 21.13], [2.27, 6.29, 6.83], [3.67, 6.29, 7.6], [-2.57, 4.57, 33.49], [-1.56, 2.56, 33.16], [-2.57, 4.57, 31.28], [-1.56, 2.55, 30.68], [-1.06, 4.07, 29.6], [-0.05, 2.05, 28.92], [-1.06, 4.06, 27.14], [-0.05, 2.05, 26.47], [-0.58, 5.57, 25.46], [0.44, 3.58, 24.69], [-0.5, 5.83, 23.01], [0.14, 3.75, 22.22], [0.45, 3.56, 33.49], [1.46, 1.55, 33.16], [0.45, 3.56, 31.28], [1.46, 1.55, 30.68], [1.96, 3.06, 29.6], [-2.06, 6.08, 28.92], [1.94, 3.08, 27.16], [-2.06, 6.07, 26.49], [2.44, 4.58, 25.45], [-1.56, 7.64, 24.82], [2.33, 4.43, 22.99], [-1.56, 7.71, 22.48], [1.46, 6.58, 33.49], [2.46, 4.57, 33.16], [1.46, 6.58, 31.28], [2.46, 4.57, 30.68], [2.97, 6.08, 29.6], [3.98, 4.07, 28.92], [2.97, 6.08, 27.16], [3.98, 4.09, 26.51], [-1.56, 2.54, 25.43], [4.5, 5.55, 24.75], [-1.57, 2.3, 23.06], [-0.09, 0.9, 22.16], [4.48, 5.58, 33.49], [0.45, 8.6, 33.16], [4.48, 5.58, 31.28], [0.45, 8.59, 30.68], [-4.08, 5.07, 29.6], [1.96, 8.09, 28.92], [-4.07, 5.07, 27.15], [1.97, 8.1, 26.47], [1.46, 1.55, 25.49], [-2.56, 4.57, 24.7], [-3.38, 6.5, 23.12], [-2.61, 4.05, 22.15], [-1.56, 7.59, 33.49], [-0.55, 5.58, 33.16], [-1.56, 7.59, 31.28], [-0.55, 5.57, 30.68], [-0.05, 7.09, 29.6], [0.96, 5.07, 28.92], [-0.04, 7.09, 27.17], [0.94, 5.06, 26.47], [0.48, 8.6, 25.46], [1.43, 6.58, 24.78], [0.32, 8.73, 22.98], [1.49, 6.57, 22.5]], "relaxed_positions_A": [[-2.37, 3.78, 7.85], [2.51, 7.55, 8.69], [-1.26, 2.52, 9.58], [-1.26, 3.77, 10.47], [-2.52, 3.77, 11.36], [-2.52, 2.52, 12.24], [-1.26, 2.52, 13.13], [-1.26, 3.77, 14.02], [-2.52, 3.77, 14.91], [-2.52, 2.52, 15.8], [-1.26, 2.52, 16.69], [-1.26, 3.77, 17.57], [-2.51, 3.77, 18.49], [2.51, 7.53, 19.39], [-1.25, 2.5, 20.29], [-1.29, 3.75, 21.22], [-2.76, 3.78, 6.83], [-1.36, 3.77, 7.6], [-2.37, 6.29, 7.85], [-2.52, 5.03, 8.69], [-1.26, 5.03, 9.58], [-1.26, 6.29, 10.47], [-2.52, 6.29, 11.36], [-2.52, 5.03, 12.24], [-1.26, 5.03, 13.13], [-1.26, 6.29, 14.02], [-2.52, 6.29, 14.91], [-2.52, 5.03, 15.8], [-1.26, 5.03, 16.69], [-1.26, 6.29, 17.57], [-2.51, 6.29, 18.48], [-2.5, 5.04, 19.37], [-1.21, 5.02, 20.27], [-0.8, 6.28, 21.02], [-2.76, 6.29, 6.83], [-1.36, 6.29, 7.6], [0.15, 1.26, 7.85], [5.03, 5.03, 8.69], [-3.78, 5.03, 9.58], [-3.77, 6.29, 10.47], [-0.0, 1.26, 11.36], [0.0, 0.0, 12.24], [-3.77, 5.03, 13.13], [1.26, 1.26, 14.02], [0.0, 1.26, 14.91], [0.0, 0.0, 15.8], [-3.77, 5.03, 16.69], [1.26, 1.26, 17.59], [-0.01, 1.26, 18.48], [5.02, 5.04, 19.35], [-3.79, 5.05, 20.24], [1.22, 1.25, 21.11], [-0.25, 1.26, 6.83], [1.15, 1.26, 7.6], [0.15, 3.78, 7.85], [-0.01, 2.52, 8.69], [1.26, 2.52, 9.58], [1.26, 3.77, 10.47], [-0.0, 3.77, 11.36], [0.0, 2.52, 12.24], [1.26, 2.52, 13.13], [1.26, 3.77, 14.02], [0.0, 3.77, 14.91], [0.0, 2.52, 15.8], [1.26, 2.52, 16.69], [1.26, 3.77, 17.58], [-0.0, 3.76, 18.45], [0.01, 2.53, 19.36], [1.28, 2.52, 20.28], [1.25, 3.8, 21.12], [-0.25, 3.78, 6.83], [1.15, 3.77, 7.6], [0.15, 6.29, 7.85], [-0.01, 5.03, 8.69], [1.26, 5.03, 9.58], [1.26, 6.29, 10.47], [-0.0, 6.29, 11.36], [0.0, 5.03, 12.24], [1.26, 5.03, 13.13], [1.26, 6.29, 14.02], [0.0, 6.29, 14.91], [0.0, 5.03, 15.8], [1.26, 5.03, 16.69], [1.26, 6.29, 17.58], [-0.0, 6.29, 18.45], [0.0, 4.99, 19.31], [1.21, 5.02, 20.25], [0.85, 6.3, 21.06], [-0.25, 6.29, 6.83], [1.15, 6.29, 7.6], [0.15, 8.81, 7.85], [-0.01, 7.55, 8.69], [1.26, 7.55, 9.58], [-3.77, 3.77, 10.47], [-0.0, 8.81, 11.36], [0.0, 7.55, 12.24], [1.26, 7.55, 13.13], [-3.77, 3.77, 14.02], [0.0, 8.81, 14.91], [0.0, 7.55, 15.8], [1.26, 7.55, 16.69], [-3.77, 3.78, 17.58], [-0.0, 8.83, 18.45], [0.01, 7.6, 19.3], [1.21, 7.58, 20.24], [-3.79, 3.82, 21.07], [-0.25, 8.81, 6.83], [1.15, 8.8, 7.6], [2.66, 3.78, 7.85], [2.51, 2.52, 8.69], [-1.26, 7.55, 9.58], [-1.26, 8.81, 10.47], [2.52, 3.77, 11.36], [2.52, 2.52, 12.24], [-1.26, 7.55, 13.13], [3.77, 3.77, 14.02], [2.52, 3.77, 14.91], [2.52, 2.52, 15.8], [-1.26, 7.55, 16.69], [3.77, 3.78, 17.58], [2.52, 3.77, 18.49], [-2.5, 7.53, 19.38], [-1.2, 7.55, 20.25], [-1.21, 8.75, 21.21], [2.27, 3.78, 6.83], [3.67, 3.77, 7.6], [2.66, 6.29, 7.85], [2.51, 5.03, 8.69], [3.77, 5.03, 9.58], [-1.26, 1.26, 10.47], [2.52, 6.29, 11.36], [2.52, 5.03, 12.24], [3.77, 5.03, 13.13], [-1.26, 1.26, 14.02], [2.52, 6.29, 14.91], [2.52, 5.03, 15.8], [3.77, 5.03, 16.69], [3.78, 6.29, 17.58], [2.52, 6.29, 18.49], [2.5, 5.03, 19.39], [3.75, 5.01, 20.32], [-1.19, 1.25, 21.13], [2.27, 6.29, 6.83], [3.67, 6.29, 7.6], [-2.51, 4.53, 33.56], [-1.5, 2.52, 33.23], [-2.51, 4.53, 31.35], [-1.5, 2.52, 30.75], [-1.0, 4.03, 29.66], [0.01, 2.02, 28.99], [-1.0, 4.02, 27.22], [-0.0, 2.02, 26.52], [-0.51, 5.53, 25.51], [0.53, 3.54, 24.78], [-0.5, 5.75, 23.03], [0.26, 3.65, 22.31], [0.51, 3.53, 33.56], [1.52, 1.51, 33.23], [0.51, 3.52, 31.35], [1.52, 1.51, 30.75], [2.02, 3.02, 29.66], [-2.01, 6.04, 28.99], [2.0, 3.03, 27.23], [-1.99, 6.03, 26.55], [2.5, 4.54, 25.5], [-1.49, 7.59, 24.9], [2.41, 4.34, 22.98], [-1.52, 7.59, 22.58], [1.52, 6.55, 33.56], [2.52, 4.53, 33.23], [1.52, 6.54, 31.35], [2.52, 4.53, 30.75], [3.03, 6.04, 29.66], [4.03, 4.03, 28.99], [3.02, 6.05, 27.22], [4.02, 4.04, 26.57], [-1.51, 2.51, 25.47], [4.51, 5.48, 24.79], [-1.51, 2.41, 23.14], [-0.06, 1.05, 22.12], [4.54, 5.54, 33.56], [0.51, 8.56, 33.23], [4.54, 5.54, 31.35], [0.51, 8.56, 30.75], [-4.02, 5.03, 29.66], [2.02, 8.06, 28.99], [-4.01, 5.02, 27.21], [2.03, 8.05, 26.52], [1.5, 1.52, 25.54], [-2.52, 4.57, 24.75], [-3.35, 6.49, 23.16], [-2.65, 3.96, 22.13], [-1.5, 7.55, 33.56], [-0.5, 5.54, 33.23], [-1.5, 7.55, 31.35], [-0.5, 5.54, 30.75], [0.01, 7.05, 29.66], [1.01, 5.04, 28.99], [0.03, 7.05, 27.24], [1.01, 5.03, 26.53], [0.53, 8.55, 25.52], [1.48, 6.53, 24.81], [0.34, 8.67, 23.04], [1.56, 6.55, 22.52]], "largest_force_eV_per_A": 0.166}, "notes_on_the_results": {"warnings": ["Alone, the slab of C has states deep in its gap, as a face that isn't fully reconstructed does. Its bare levels, the dipole and the work may therefore be far from a real surface's, and so may the line-up where the crystals hardly bond."]}, "run_times": ["structure search with the learned potential PET-MAD and D3 (204 atoms): 680 s on 16 vCPUs (AMD EPYC).", "r²SCAN+rVV10 potentials and edges of a bulk crystal in our DFT code (2 atoms): 7 s on 16 vCPUs (AMD EPYC).", "HSE06 band edges of a bulk crystal in our DFT code (2 atoms): 4 s on 16 vCPUs (AMD EPYC).", "r²SCAN+rVV10 relaxation of a slab in our DFT code, 3 runs (60 to 204 atoms): 53 to 530 s each on 16 vCPUs (AMD EPYC, Intel Xeon).", "r²SCAN+rVV10 single point of a slab in our DFT code, 3 runs (60 to 204 atoms): 62 to 322 s each on 16 vCPUs (AMD EPYC, Intel Xeon)."]}